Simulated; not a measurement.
{"formula": "Fr2LiYI6", "space_group": "Fm-3m", "property": "orbital make-up of the electronic states", "method": {"name": "r²SCAN+rVV10, with Löwdin's projections of the states", "program": "our DFT code", "known_error": "In our tests on 61 crystals, our DFT code and VASP agreed within 0.05 eV on a centre and 1 point on a share nine times in ten, but another choice of orbitals often changes a share by 10 to 60% of itself, and typically moves a centre by 0.1 eV, or by 0.3 for an early metal's d and 0.7 for a metal's p."}, "notes": ["Our DFT code projects the states on free atoms' orbitals, made orthogonal by Löwdin's method, and our own script averages over energy, so counts and shares are approximate.", "A shell's centre is the mean energy of the middle 80% of its filled states, over all its element's atoms, and its marks are the means around their 10% and 90% points. Its count includes its share of the bonds, so a formally empty shell has one too.", "Energies are from the valence-band top, and states are counted down to −17 eV. A shell may have gaps between its marks, so its centre is a mean and needn't be a level. Weight in a distant band can pull a mark far out, and the centre too.", "The shares of the highest filled and the lowest empty state are means over any states that are degenerate with them. Those within 0.3 eV can differ, since a flatter band nearby can outweigh that state.", "The rest of the states lies in shells that aren't named, such as most elements' outer s, or in no orbital, as between the atoms. Most metals' empty p shells aren't projected on, so their neighbours' counts and shares take in part of that weight.", "The d shell of Y is wide enough to take in part of the neighbours' states, so its weight in the filled states can be too high.", "These states are calculated without spin–orbit coupling, which would split I 5p.", "The remaining notes are on the crystal's structure and ground state.", "Nearly all the compounds of Fr from which the hull is built are copies of like elements' compounds, so a missing competing phase is likelier than usual.", "The gap of a halide in r²SCAN+rVV10 is typically 25 to 35% too narrow, by our tests.", "With spin–orbit coupling a gap in r²SCAN+rVV10 is usually too narrow, so it needn't be nearer the real one than the gap without."], "values": {"filled_shells": {"Y 4d": {"electrons_per_atom": 1.8, "centre_eV": null, "lower_mark_eV": null, "upper_mark_eV": -1.1}, "I 5p": {"electrons_per_atom": 5.5, "centre_eV": -1.31, "lower_mark_eV": -2.5, "upper_mark_eV": -0.4}}, "shares_within_0.3_eV_of_the_valence_band_top_percent": {"I 5p": 99, "the rest": 1}, "shares_within_0.3_eV_of_the_conduction_band_bottom_percent": {"Y 4d": 81, "I 5p": 10, "the rest": 10}, "shares_of_the_highest_filled_state_percent": {"I 5p": 100}, "shares_of_the_lowest_empty_state_percent": {"Y 4d": 79, "I 5p": 9, "the rest": 12}}, "structure": {"cell": {"a": 11.903}, "sites": [["Fr", "8c", 0.25, 0.25, 0.25], ["Li", "4a", 0, 0, 0], ["Y", "4b", 0.5, 0.5, 0.5], ["I", "24e", 0.2479, 0, 0]], "relaxed_in": "r²SCAN+rVV10", "starting_structure": "a guess, made by putting other elements into another crystal's structure, with its cell estimated from like compounds, by learned potentials and a fit to DFT's volumes"}, "ground_state": {"method": "r²SCAN+rVV10", "program": "our DFT code", "energy_above_hull_meV_per_atom": 0, "magnetic_order": "none"}, "notes_on_the_results": {"notes": ["Part of Y 4d lies far down, among the s bands, which pull its lower mark down to −10.2 eV, and can pull its centre too, which comes out at −2.54 eV, so neither is given as a value."]}, "run_times": {"this_property": ["Our DFT code, r²SCAN+rVV10 single point with density of states (10 atoms, 4×4×4 k-mesh, 8×8×8 k-mesh for the density of states): 30 s on 16 vCPUs (Intel Xeon)."]}}